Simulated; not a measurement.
{"property": "nucleation of a metal on a surface: a small cluster, flat against heaped", "metal": "Ru", "atoms": 6, "substrate": "TiN(111), with a full layer of NH in the places of the next N", "series": ["Ru clusters on TiN(111), with a full layer of NH in the places of the next N, by the number of atoms", "Clusters of 6 atoms on TiN(111), with a full layer of NH in the places of the next N, by the metal", "Clusters of 6 Ru atoms, by the substrate"], "slab": "The slab was cut from the bulk crystal, with 7 atomic layers, of which 4 are Ti. The lowest 3 are held at the bulk's places. A held layer of O covers its back. Its cell has 120 atoms. The full, ordered layer is an idealised ending.", "method": "Plane-wave PAW DFT, with a dipole correction, a 3×3 k-mesh and 0.15 eV of Gaussian smearing, from which the energies are extrapolated to none. r²SCAN+rVV10 (cutoff 570 eV) chose the structures. RPBE (510 eV) and PBEsol (510 eV) relaxed those again wherever they give a value, with no wider search. All are on r²SCAN+rVV10's lattice. In the DFT code each final energy had a search for lower electronic states with collinear spins, which doesn't try every magnetic order. There is no spin–orbit, zero-point or thermal term, and no vibrations were calculated. The free atom is in each method's lowest state, which needn't be the real atom's.", "search": "The learned potentials PET-MAD-S v1.6.0 and PET-OMat-S v1.0.0 (with D3) and a third one relaxed 674 random, grown and altered starts, some of them as deep as the lone adatom, and any that split or came within 4.3 Å of its periodic image was dropped. r²SCAN+rVV10 at 450 eV on a 2×2 k-mesh shifted off Γ began to relax 31 of their low structures, and went on with 10, of which 4 had the full settings. A potential also chose some of the relaxations' steps, but every structure here ends on DFT's own forces (at most 0.06 eV/Å, or 0.08 in the other relaxed methods). RPBE's values for the flat cluster of 3 are from another structure, which another search had chosen, and which is 0.11 eV lower in that method.", "definitions": "A cluster is heaped if an atom sits on top of others, or stands over 1.2 Å above one and clearly further from the slab, so an upright one counts. Any other is called flat, and can be tilted, puckered or even three-dimensional. Either may be a saddle. One under which a bond of the slab has parted counts apart, as reacted. Reactions, alloying and defects weren't searched for. But for their difference, the energies are of the lower of flat and heaped, and a positive binding is a gain.", "known_errors": "This method missed our own marks against measurements. In r²SCAN+rVV10, dimers' binding on metals had a median error of 47% (0.09 eV; always guessing the measured median gives 34%), too strong in 6 of 14, with the right sign in 10 of 11 changes over 0.1 eV. Lone atoms' binding, nearly all on metals, had a median error of 26% (0.53 eV; always guessing the measured median gives 15%), too strong in 21 of 26, with the right sign in 48 of 62 changes over 0.1 eV. Whether the flat cluster of six is the lower gave the observed wetting in 50 of 59 pairs, and wrongly said 'wets' in 9 and 'does not wet' in 0, while guessing that metals alone are wetted gets 50. No nitride, silica or passivated face was among these. A search of twice the effort from another seed, on 25 random pairs of this sort, ended over 0.1 eV lower for 8 of 129 structures and as much higher for 1 (by at most 1.2 eV, or 11% of that one's binding against free atoms). It found 6 forms that the first hadn't, and missed 3. With a denser mesh (and a metal one layer thicker) or a wider sheet, the binding per atom of 12 clusters of four against free atoms moved by at most 0.09 eV (2%). Heaped less flat moved by at most 0.11 eV (10% of its mean size), but for one case whose new search missed the lowest heap, by 2.0 eV.", "doubts": ["Some of these results are doubtful; see the notes after them."], "energies_eV": {"binding per atom, against lone adatoms": {"r²SCAN+rVV10": 0.95, "RPBE": 1.03, "PBEsol": 0.57}, "binding of the last atom, against a lone adatom": {"r²SCAN+rVV10": 1.77, "RPBE": 2.12, "PBEsol": 1.61}, "energy per atom over the bulk metal": {"r²SCAN+rVV10": 2.8, "RPBE": 2.47, "PBEsol": 2.75}, "binding per atom, against free atoms": {"r²SCAN+rVV10": 3.87, "RPBE": 3.5, "PBEsol": 5.02}, "binding against two clusters, of 4 and 2 atoms": {"r²SCAN+rVV10": 3.45, "RPBE": 3.56, "PBEsol": 3.36}, "binding against two clusters, of 3 and 3 atoms": {"r²SCAN+rVV10": 4.17, "RPBE": 3.96}}, "agreement_on_the_sign": {"binding per atom, against lone adatoms": "all 3 methods agree"}, "forms_not_found": {"flat": "Of the flat structures that r²SCAN+rVV10 followed, 3 became heaped."}, "reacted_over_the_lowest_intact_in_r²SCAN+rVV10_eV": -3.96, "structures_in_r²SCAN+rVV10": {"surface_cell_ang": [[10.35, 0.0], [-5.17, 8.96]], "heaped": {"shape": "three-dimensional", "raised_atoms": 4, "distances_between_neighbours_ang": [2.28, 2.29, 2.32, 2.33, 2.49, 2.54, 2.6, 2.61, 2.74, 2.91, 3.21, 3.27], "each_atom's_nearest_in_the_slab_ang": ["N 2.01, N 2.05, N 2.07", "H 2.61, H 2.88", "H 2.72, N 3.09", "H 2.96", "H 2.62, H 3.01", "N 1.99, N 2.04, N 2.10"], "heights_over_the_clean_slab's_highest_atom_but_H_ang": [1.01, 2.98, 3.31, 3.35, 3.2, 1.03], "largest_move_of_a_slab_atom_but_H_ang": 0.59, "bader_charge_e": 0.48, "atoms'_Hirshfeld_moments_muB": [0.0, 1.5, 1.6, 1.6, 1.5, 0.0], "moment_of_the_cell_muB": 6.3, "work_function_eV": 3.97, "binding_within_the_cluster_lifted_off_and_frozen_eV": 17.82, "binding_of_that_frozen_cluster_to_the_slab_eV": 5.42, "distance_to_its_periodic_image_ang": 7.1, "atoms_from_its_middle_ang": ["Ru -0.89 -0.52 -1.47", "Ru 1.23 -0.88 0.50", "Ru 0.65 1.35 0.83", "Ru -0.94 -1.51 0.87", "Ru -1.54 0.73 0.72", "Ru 1.50 0.83 -1.45"], "nearest_slab_atoms_ang": ["N -0.32 1.30 -2.10", "N 2.54 -0.65 -2.39", "N -0.06 -2.15 -2.40", "N -2.76 -0.57 -2.36", "N 2.50 2.45 -2.35", "H 2.76 -1.24 -1.58", "H 0.28 -2.65 -1.56", "H -0.72 1.97 -1.44", "H -3.39 -0.54 -1.56", "H 2.78 3.00 -1.54", "Ti -1.81 -2.05 -3.44", "Ti 0.78 -0.64 -3.57", "Ti 3.32 0.90 -3.46", "Ti -1.85 0.93 -3.55", "Ti 0.75 2.44 -3.55", "H -2.78 2.39 -1.47", "N -0.97 -0.60 -4.77", "N 1.63 0.90 -4.76"]}, "reacted": {"shape": "planar", "distances_between_neighbours_ang": [2.6, 2.6, 2.62, 2.62, 2.62, 2.62, 2.94, 2.99, 2.99], "each_atom's_nearest_in_the_slab_ang": ["N 1.93, N 2.04, N 2.04", "N 2.02, N 2.03, N 2.07", "H 1.89, N 1.96, N 2.04, N 2.05", "H 1.89, N 1.96, N 2.04, N 2.05", "N 2.02, N 2.03, N 2.07", "H 1.83, N 2.04, N 2.04, N 2.04"], "heights_over_the_clean_slab's_highest_atom_but_H_ang": [0.86, 0.75, 0.92, 0.92, 0.75, 0.81], "slab_bonds_parted": {"H–N": 1, "N–Ti": 6}, "largest_move_of_a_slab_atom_but_H_ang": 0.87, "bader_charge_e": 2.14, "atoms'_Hirshfeld_moments_muB": [0.4, 0.1, 0.4, 0.4, 0.1, 0.1], "moment_of_the_cell_muB": 2.0, "work_function_eV": 3.35, "distance_to_its_periodic_image_ang": 5.6, "atoms_from_its_middle_ang": ["Ru -0.87 1.51 0.03", "Ru 1.49 2.59 -0.09", "Ru 1.70 -0.01 0.09", "Ru -0.84 -1.48 0.09", "Ru -2.99 0.01 -0.09", "Ru 1.52 -2.63 -0.03"], "nearest_slab_atoms_ang": ["H 0.78 -1.35 1.06", "N -0.02 0.03 -0.86", "N -2.79 -2.00 -0.20", "N 3.13 1.42 -0.20", "N -2.84 2.03 -0.18", "N -0.34 3.47 -0.18", "N -0.34 -3.45 -0.19", "N 3.16 -1.43 -0.19", "N 2.48 -4.29 -0.72", "N -4.97 0.01 -0.71", "N 2.47 4.31 -0.71", "Ti -1.70 0.02 -2.08", "Ti 0.84 1.48 -2.08", "Ti 0.84 -1.46 -2.05", "H 2.74 -4.75 0.14", "H 2.73 4.76 0.16", "H -5.49 0.02 0.16", "Ti -1.77 3.06 -1.84", "Ti 3.42 2.85 -1.82", "Ti -4.17 -1.53 -1.82", "Ti -4.19 1.56 -1.82", "Ti 0.74 4.41 -1.82", "H -3.19 -2.58 0.54", "H 3.83 1.47 0.54", "Ti 3.44 -2.83 -1.83", "Ti 0.74 -4.39 -1.83", "Ti 3.51 0.00 -1.86", "Ti -1.75 -3.04 -1.86", "H -3.25 2.60 0.55", "H -0.63 4.11 0.55", "H 3.88 -1.47 0.53", "H -0.66 -4.10 0.53", "N -3.45 0.01 -3.18", "N 1.71 2.99 -3.18", "N 1.71 -2.97 -3.16", "N -0.88 1.53 -3.19", "N -0.88 -1.51 -3.18", "N 1.74 0.01 -3.18"]}}, "lone_adatom": {"binding_against_the_free_atom_eV": {"r²SCAN+rVV10": 2.93, "RPBE": 2.47, "PBEsol": 4.45}, "in_r²SCAN+rVV10": {"each_atom's_nearest_in_the_slab_ang": ["N 2.00, N 2.00, N 2.00"], "heights_over_the_clean_slab's_highest_atom_but_H_ang": [0.86], "largest_move_of_a_slab_atom_but_H_ang": 0.21, "bader_charge_e": 0.42, "atoms'_Hirshfeld_moments_muB": [1.3], "moment_of_the_cell_muB": 1.8, "work_function_eV": 2.59}}, "free_atom's_unpaired_electrons": {"r²SCAN+rVV10": 4.0, "RPBE": 4.0, "PBEsol": 4.0}, "bulk_metal_cohesive_energy_eV": {"r²SCAN+rVV10": 6.67, "RPBE": 5.98, "PBEsol": 7.77}, "clean_slab_in_r²SCAN+rVV10": {"work_function_eV": 2.51}, "other_runs": "Those of the lone adatom, the clean slab and the other references are in this pair's record of two atoms, and each smaller cluster's in its own.", "notes_on_the_results": {"doubts": ["The lone adatom is only metastable. A separate search found one that stretches or opens a bond of the surface, and is more strongly bound by 1.49 eV in r²SCAN+rVV10 (34% of its binding) and 0.59 eV in RPBE (19% of its binding).", "With 2, 3, 4, 5 and 6 Ru a reacted structure lies lower in r²SCAN+rVV10, so the intact ones that the energies use are only metastable."]}, "run_times": ["relaxations with a learned potential, and not DFT, 4 runs (126 atoms): 2 to 41 s each on one shared H100.", "search for a cluster's structures on the learned potential PET-MAD-S v1.6.0 (126 atoms): 2,228 s on 8 vCPUs (AMD EPYC).", "search for a cluster's structures on the learned potential PET-OMat-S v1.0.0 (126 atoms): 814 s on 8 vCPUs (Intel Xeon).", "r²SCAN+rVV10 points of a first look at a cluster (first steps chosen on PET-MAD-S v1.6.0, corrected to them), in the DFT code, 9 runs (126 atoms): 127 to 379 s each on 16 vCPUs (AMD EPYC, Intel Xeon).", "r²SCAN+rVV10 points of a first look at a cluster (first steps chosen on PET-OMat-S v1.0.0, corrected to them), in the DFT code, 8 runs (126 atoms): 123 to 387 s each on 16 vCPUs (AMD EPYC, Intel Xeon).", "r²SCAN+rVV10 points of a first look at a cluster, in the DFT code, 7 runs (126 atoms): 112 to 636 s each on 16 vCPUs (AMD EPYC, Intel Xeon).", "r²SCAN+rVV10 points that relax a cluster (first steps chosen on PET-OMat-S v1.0.0, corrected to them), in the DFT code, 4 runs (126 atoms): 132 to 750 s each on 16 vCPUs (AMD EPYC, Intel Xeon).", "r²SCAN+rVV10 points that relax a cluster (first steps chosen on PET-MAD-S v1.6.0, corrected to them), in the DFT code, 2 runs (126 atoms): 110 to 388 s each on 16 vCPUs (AMD EPYC, Intel Xeon).", "r²SCAN+rVV10 points that relax a cluster, with the search for lower states (first steps chosen on PET-MAD-S v1.6.0, corrected to them), in the DFT code, 3 runs (126 atoms): 1,057 to 1,763 s each on 32 vCPUs (AMD EPYC).", "r²SCAN+rVV10 points that relax a cluster, with the search for lower states (first steps chosen on PET-OMat-S v1.0.0, corrected to them), in the DFT code (126 atoms): 943 s on 32 vCPUs (AMD EPYC).", "search for a cluster's structures at the lone adatom's depth, on the learned potential PET-MAD-S v1.6.0, 3 runs (126 atoms): 183 to 249 s each on 16 vCPUs (AMD EPYC, Intel Xeon).", "search for a cluster's structures at the lone adatom's depth, on the learned potential PET-OMat-S v1.0.0, 3 runs (126 atoms): 145 to 202 s each on 16 vCPUs (AMD EPYC, Intel Xeon).", "r²SCAN+rVV10 points of a first look at a cluster (first steps chosen on PET-MAD-S v1.6.0, corrected to them), in the DFT code, 4 runs (126 atoms): 23 to 40 s each on one H100.", "r²SCAN+rVV10 points of a first look at a cluster (first steps chosen on PET-OMat-S v1.0.0, corrected to them), in the DFT code, 2 runs (126 atoms): 25 to 29 s each on one H100.", "r²SCAN+rVV10 points that relax a cluster (first steps chosen on PET-MAD-S v1.6.0, corrected to them), in the DFT code (126 atoms): 46 s on one H100.", "r²SCAN+rVV10 points that relax a cluster (first steps chosen on PET-OMat-S v1.0.0, corrected to them), in the DFT code (126 atoms): 29 s on one H100.", "RPBE points that relax a cluster, with the search for lower states (first steps chosen on PET-MAD-S v1.6.0, corrected to them), in the DFT code (126 atoms): 1,222 s on 32 vCPUs (AMD EPYC).", "PBEsol points that relax a cluster, with the search for lower states (first steps chosen on PET-MAD-S v1.6.0, corrected to them), in the DFT code (126 atoms): 838 s on 32 vCPUs (AMD EPYC).", "r²SCAN+rVV10 single points of a cluster lifted off its slab, with the search for lower states, in the DFT code (6 atoms): 460 s on 8 vCPUs (AMD EPYC)."]}